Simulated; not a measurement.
{"formula": "CmWN3", "space_group": "Ama2", "property": "altermagnetism and spin splitting", "method": {"name": "r²SCAN", "program": "dft", "known_error": "Its classing of a given order agreed with a second analysis for all 137 antiferromagnets in our tests, so it is as sure as the calculated order and structure."}, "notes": ["These values belong to the calculated collinear order, which may well not be the real one, and another order would have others.", "The values leave out spin–orbit coupling.", "The remaining notes are on the crystal's structure and ground state.", "Nearly all the compounds of Cm from which the hull is built are copies of like elements' compounds, so a missing competing phase is likelier than usual.", "The gap in r²SCAN is typically 20 to 30% too narrow, by our tests.", "With spin–orbit coupling a gap in r²SCAN is usually too narrow, so it needn't be nearer the real one than the gap without.", "r²SCAN can choose the wrong magnetic order, or give one to a crystal that really has none."], "caution": "The crystal's structure or ground state is in some doubt; see the notes after the results.", "structure": {"cell": {"a": 3.812, "b": 14.601, "c": 5.585}, "sites": [["Cm", "4b", 0.25, 0.1717, 0], ["W", "4b", 0.25, 0.4128, 0.0426], ["N", "4b", 0.25, 0.0548, 0.6197], ["N", "4b", 0.25, 0.3068, 0.2268], ["N", "4b", 0.25, 0.3786, 0.7332]], "relaxed_in": "r²SCAN", "starting_structure": "a guess, made by putting other elements into another crystal's structure, with its cell estimated from like compounds, by learned potentials and a fit to DFT's volumes"}, "values": {"is_altermagnet": false, "largest_spin_moment_within_a_sphere_μB": 6.34, "best_other_order_less_best_altermagnet_meV_per_magnetic_atom": -3.8}, "ground_state": {"method": "r²SCAN", "program": "dft", "energy_above_hull_meV_per_atom": 19, "magnetic_order": "antiferromagnetic"}, "notes_on_the_results": {"notes": ["In the calculated order, spins are opposed in all of the Cm–Cm pairs at 3.81 Å and in half at 4.08 Å. The real crystal's pattern can be another.", "It isn't an altermagnet, since a translation takes one spin's atoms to the other's, which makes the two spins' bands the same at every k-point. Of the orders that were searched, the best altermagnet lies 3.8 meV per Cm higher. That compares the best order of each sort on the structure and k-points of the search's rougher runs, and so leaves out what each gains by relaxing.", "The remaining notes are on the crystal's structure and ground state.", "The crystal lies 19 meV per atom above another structure of this formula, one built by analogy with a form of YWN₃, in space group C2/c."]}}